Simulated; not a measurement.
{"property": "binding of a point defect to a dislocation", "host": "Ag", "host_structure": "fcc", "dislocation": "1/2⟨110⟩ edge dislocation", "burgers_vector": "1/2⟨110⟩, 2.87 Å long", "line": "⟨112⟩", "glide_plane": "{111}", "defect": "Ni in place of Ag", "series": ["Substitutes for Ag, and its vacancy, at the 1/2⟨110⟩ edge dislocation in Ag, by defect", "Ni in place of Ag at the dislocations of Ag, by dislocation", "Substitutional Ni at the 1/2⟨110⟩ edge dislocation in fcc elements, by host"], "definition": "The defect's energy in the perfect crystal less that at its best place found at the core, each over the same cell without it, so that a positive value means attraction. The defect is defined by the atoms added and removed, and may take any shape.", "cell": "A periodic cell of 744 atoms, 9.9 Å long along the line, has two straight dislocations of opposite sign. Each lies 25 Å from the nearest other, and the cell was strained to cancel its mean normal stresses across the line, which leaves shear stresses of up to 0.5 GPa. Like dislocations repeat every 45 Å on a glide plane, which makes a split or spread core narrower than a lone one. One dislocation takes the defect.", "method": "Plane-wave PAW DFT in our DFT code, at 0 K, with no vibrations or spin–orbit coupling. Every run has a cutoff of 330 eV (the middle of its fade, and below the program's default for many elements), with our DFT code's larger frozen core for Ag, and Gaussian smearing of 0.25 eV. PBEsol relaxed the structures, at its own lattice. The values in r²SCAN and RPBE are single points on those, scaled to each one's own volume. Each supercell's energy follows our DFT code's search for lower electronic states, magnetic ones included. The reference is a perfect supercell of 288 atoms with the same length along the line. Forces are under 0.02 eV/Å, with the atoms over 11 Å across the line from the defect held, on a 1×1×2 k-mesh that is shifted by a quarter step. Half-shifted meshes of 2×2×6 and 3×3×6 in the two cells, run from the same moments with no new search, change PBEsol's binding by -0.03 eV, which is added to each method's value. They also decide between places within 0.08 eV.", "search": "At the core the learned potential PET-OMat made 39 relaxations, from unlike sites and from random leaps. DFT relaxed 5 structures: the lowest of those and some sites picked for their strain or bonding. The perfect crystal was searched likewise, with 1 in DFT.", "known_errors": "This kind of calculation narrowly missed its check against measurements. r²SCAN gave 9 of 13 bindings within a factor of 1.5 (median error 18%), while H in Al, N in Fe, O in Ta and Ag in Al were 36 to 70% too weak. Differences between like cases had 13 of 16 signs right, but a median error of 53%, where 50% was allowed. That covers only the hosts Al, Fe, Ni, Cu, Ag, Ta and W. In a test with embedded-atom potentials, this cell bound a vacancy 16% more strongly in Al and 26% more strongly in Cu than a cell over twice as wide. In 5 DFT repeats, a line at least half as long again changed the binding by 0.015 eV (3%) on average. In 11 random cases, a search twice as wide and from another seed changed none by over 0.03 eV (3%). On nine bindings in Al, Cu, Mo and W, eight of them in smaller cells, r²SCAN in VASP differed by 0.012 eV (2%) on average, and by at most 0.035 eV (9%). On 27 in Al, Nb and Ta it differed by 0.029 eV (4%) on average, and most for Fe, whose moments differed too: by 0.12 eV (14%) in Ta, and by 0.23 eV in Nb, where our DFT code found no binding. In 58 tests of r²SCAN, PBEsol and RPBE on small cells, these settings gave forces within 0.5% of those at 600 eV with the default cores.", "binding_energy_eV": {"PBEsol": 0.17, "r²SCAN": 0.16, "RPBE": 0.13}, "agreement": "All find attraction. They span 0.04 eV, or 26% of their mean size.", "by_place": {"about": "PBEsol's binding at each unlike place that it relaxed, on the relaxations' mesh, plus the finer meshes' change of the best place's binding. So the other rows can be 0.1 eV off.", "columns": ["x from the core's middle (Å)", "y", "the clean site's volume (% over the crystal's)", "nearest atoms", "binding (eV)"], "rows": [[-5.4, -0.9, -2.0, "11 Ag at 2.64–2.89 Å", 0.17], [6.9, -0.9, -1.8, "11 Ag at 2.64–2.89 Å", 0.16], [-5.5, -3.2, -2.1, "12 Ag at 2.71–2.85 Å", 0.12], [18.1, -0.4, 0.0, "12 Ag at 2.79–2.83 Å", 0.01, "between the dislocations"], [-6.1, 1.6, 5.7, "12 Ag at 2.70–3.27 Å", -0.18]]}, "structures_in_PBEsol": {"about": "Of the main states. Atoms are given in Å from the guest, with z along the line, and at the core y normal to {111}. The crystal's nearest neighbours are 2.87 Å apart. A Löwdin charge depends on its basis, and suits only a comparison of the two places.", "clean_core": {"atoms_unlike_the_crystal's_by_common_neighbour_analysis_in_4.96_ang_of_line": {"hcp": 12, "other": 9}}, "at_the_core": {"ang_from_the_core's_middle": 5.5, "side": "the extra half-plane's (compressed)", "clean_site's_Voronoi_volume_percent_over_the_crystal's": -2.0, "nearest_atoms": "11 Ag at 2.64–2.89 Å", "ang_off_its_site": 0.07, "host_atoms_that_moved_over_0.3_bonds": 0, "Lowdin_charge_e": 0.04, "moment_added_to_the_cell_muB": 0.0, "atoms": ["Ni 0.00 0.00 0.00", "Ag 2.64 0.09 -0.15", "Ag -2.64 0.19 0.14", "Ag 1.32 0.08 2.32", "Ag -1.32 0.12 -2.34", "Ag -0.64 2.37 1.17", "Ag 1.28 -2.28 -0.84", "Ag -1.46 -2.21 -0.76", "Ag 0.84 2.36 -1.20", "Ag -0.09 -2.26 1.65", "Ag 1.35 0.03 -2.55", "Ag -1.36 0.08 2.55", "Ag -2.22 2.55 -1.33", "Ag 2.43 2.45 1.30", "Ag 2.69 -2.31 1.60", "Ag -2.87 -2.19 1.76", "Ag -0.09 -2.30 -3.30"]}, "in_the_perfect_crystal": {"nearest_atoms": "12 Ag at 2.80–2.82 Å", "ang_off_its_site": 0.0, "host_atoms_that_moved_over_0.3_bonds": 0, "Lowdin_charge_e": 0.06, "moment_added_to_the_cell_muB": 0.0, "atoms": ["Ni 0.00 0.00 0.00", "Ag 0.00 -2.29 1.62", "Ag 0.00 2.29 -1.62", "Ag 2.81 0.00 0.00", "Ag -2.81 0.00 0.00", "Ag 1.40 -2.29 -0.82", "Ag -1.40 2.29 0.82", "Ag -1.40 -2.29 -0.82", "Ag 1.40 2.29 0.82", "Ag 1.40 0.00 2.44", "Ag -1.40 0.00 2.44", "Ag -1.40 0.00 -2.44", "Ag 1.40 0.00 -2.44", "Ag 2.87 -2.34 1.65", "Ag -2.87 2.34 -1.65", "Ag -2.87 -2.34 1.65", "Ag 2.87 2.34 -1.65", "Ag 0.00 2.34 3.32", "Ag 0.00 -2.34 -3.32"]}}, "run_times": ["PBEsol relaxation of the host alone in the dipole's cell, with a search for lower electronic states, in our DFT code (744 atoms): 207 s on one H200.", "a search of a defect's sites and shapes, with the learned potential PET-OMat, 2 runs (288 to 744 atoms): 66 to 74 s each on 16 vCPUs (AMD EPYC).", "PBEsol relaxation of the defect in the dipole's cell, with a search for lower electronic states, in our DFT code, 5 runs (744 atoms): 257 to 275 s each on one H100.", "PBEsol single point of the host alone in the dipole's cell, on a finer mesh, in our DFT code (744 atoms): 96 s on one H200.", "PBEsol single point of the defect in the dipole's cell, on a finer mesh, in our DFT code, 3 runs (744 atoms): 176 to 279 s each on one H100.", "r²SCAN single point of the defect in the dipole's cell, with a search for lower electronic states, in our DFT code (744 atoms): 460 s on one H100.", "r²SCAN single point of the host alone in the dipole's cell, with a search for lower electronic states, in our DFT code (744 atoms): 300 s on one H100.", "RPBE single point of the defect in the dipole's cell, with a search for lower electronic states, in our DFT code (744 atoms): 256 s on one H100.", "RPBE single point of the host alone in the dipole's cell, with a search for lower electronic states, in our DFT code (744 atoms): 197 s on one H200.", "PBEsol relaxation of the host alone in the perfect supercell, with a search for lower electronic states, in our DFT code (288 atoms): 394 s on 32 vCPUs (AMD EPYC).", "PBEsol relaxation of the defect in the perfect supercell, with a search for lower electronic states, in our DFT code (288 atoms): 37 s on one H100.", "PBEsol single point of the host alone in the perfect supercell, on a finer mesh, in our DFT code (288 atoms): 27 s on one H200.", "PBEsol single point of the defect in the perfect supercell, on a finer mesh, in our DFT code (288 atoms): 41 s on one H100.", "r²SCAN single point of the defect in the perfect supercell, with a search for lower electronic states, in our DFT code (288 atoms): 62 s on one H100.", "r²SCAN single point of the host alone in the perfect supercell, with a search for lower electronic states, in our DFT code (288 atoms): 821 s on 32 vCPUs (AMD EPYC).", "RPBE single point of the defect in the perfect supercell, with a search for lower electronic states, in our DFT code (288 atoms): 42 s on one H100.", "RPBE single point of the host alone in the perfect supercell, with a search for lower electronic states, in our DFT code (288 atoms): 510 s on 32 vCPUs (AMD EPYC)."]}